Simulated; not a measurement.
{"series": "Adsorption of the compounds MF6 on aminated monoclinic HfO₂(001), with 3.8 bridging NH₂ and 3.8 bridging OH per nm²", "what_changes": "the central atom M", "about": "These values are gathered from the members' own records, and the series may have further members that aren't given here. A pair of members is compared in the methods that have both. The methods disagree on it if two put it in opposite orders, each by more than any stated margin, and it's otherwise too close to tell if one is within that margin. Signs are counted likewise. A percentage is null where the mean size is within the margin. Agreement between methods doesn't show that they're right.", "quantities": [{"quantity": "adsorption energy, in eV", "methods_and_checks": ["Plane-wave PAW DFT, with one adsorbate in a periodic slab's cell. A learned potential proposed the poses, r²SCAN+rVV10 relaxed the best, and the other functionals took its lowest structure, which they relaxed again on metals and left as it was elsewhere, so another form may be lower in them. Each value is for the lowest structure found in which the adsorbate stays whole, counted from the clean slab and the free adsorbate, and is negative for binding. A member that reacted in every start, or in effect in its lowest structure, is missing. Reactions weren't searched for and no barrier was calculated, so a member with no remark on a lower product may be only metastable too. Members can also differ in their cell, as each one's coverage shows, and unlike surfaces in their slab's thickness and in how fully they're ended."], "members": [{"member": "SF6", "note": "0.9 per nm²; F partly bonded to the surface's Hf at 2.96 Å; counted from a metastable form of the clean slab; its class is unchecked against measurements", "r²SCAN+rVV10": -0.36, "rev-vdW-DF2": -0.22, "RPBE-D3": -0.24, "HSE06-D3": -0.33, "ωB97M-V": -0.35}, {"member": "MoF6", "note": "0.9 per nm²; Mo bonded to the surface's O at 1.87 Å, hydrogen-bonded; counted from a metastable form of the clean slab; the search also met a lower product of a reaction, at -2.68 eV in r²SCAN+rVV10; its class is unchecked against measurements", "r²SCAN+rVV10": -1.45, "rev-vdW-DF2": -0.88, "RPBE-D3": -0.54, "HSE06-D3": -1.27, "ωB97M-V": -1.39}, {"member": "WF6", "note": "0.9 per nm²; W bonded to the surface's O at 1.89 Å, hydrogen-bonded; counted from a metastable form of the clean slab; the search also met a lower product of a reaction, at -2.06 eV in r²SCAN+rVV10; its class is unchecked against measurements", "r²SCAN+rVV10": -1.41, "rev-vdW-DF2": -0.85, "RPBE-D3": -0.51, "HSE06-D3": -1.29, "ωB97M-V": -1.42}], "agreement": {"margin": 0.05, "all methods": {"on_each_member's_sign": {"agree": 3, "disagree": 0}, "on_each_pair's_order": {"agree": 2, "disagree": 0, "too_close_to_tell": 1}}, "rev-vdW-DF2 against r²SCAN+rVV10": {"on_each_member's_sign": {"agree": 3, "disagree": 0}, "on_each_pair's_order": {"agree": 2, "disagree": 0, "too_close_to_tell": 1}, "mean_difference": 0.423, "mean_absolute_difference_as_percent_of_the_mean_size": 39.4, "mean_absolute_difference_in_changes_between_members_as_percent_of_their_mean_size": 39.4}, "RPBE-D3 against r²SCAN+rVV10": {"on_each_member's_sign": {"agree": 3, "disagree": 0}, "on_each_pair's_order": {"agree": 2, "disagree": 0, "too_close_to_tell": 1}, "mean_difference": 0.643, "mean_absolute_difference_as_percent_of_the_mean_size": 59.9, "mean_absolute_difference_in_changes_between_members_as_percent_of_their_mean_size": 72.5}, "HSE06-D3 against r²SCAN+rVV10": {"on_each_member's_sign": {"agree": 3, "disagree": 0}, "on_each_pair's_order": {"agree": 2, "disagree": 0, "too_close_to_tell": 1}, "mean_difference": 0.11, "mean_absolute_difference_as_percent_of_the_mean_size": 10.2, "mean_absolute_difference_in_changes_between_members_as_percent_of_their_mean_size": 13.8}, "ωB97M-V against r²SCAN+rVV10": {"on_each_member's_sign": {"agree": 3, "disagree": 0}, "on_each_pair's_order": {"agree": 2, "disagree": 0, "too_close_to_tell": 1}, "mean_difference": 0.02, "mean_absolute_difference_as_percent_of_the_mean_size": 2.5, "mean_absolute_difference_in_changes_between_members_as_percent_of_their_mean_size": 6.4}}}]}